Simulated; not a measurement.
{"formula": "Na6HgO4", "space_group": "P6_3mc", "property": "Bader charges", "method": {"name": "r²SCAN, with Bader's analysis of the density", "program": "our DFT code", "known_error": "In our tests on over 100 crystals, our DFT code's and VASP's mean charges of an element differed by 0.01 e in the median, and by about 0.3 e at most, in perchlorates, where our DFT code's match a calculation with all the electrons."}, "notes": ["A Bader charge is not an oxidation state: in a salt it's usually smaller, and in an alloy it also counts how the atoms share the space.", "Our own script averages the atoms' charges, and gives any maximum of the density on a bond between two like atoms of a non-metal or metalloid to those atoms.", "The values leave out spin–orbit coupling.", "The remaining notes are on the crystal's structure and ground state.", "The gap in r²SCAN is typically 20 to 30% too narrow, by our tests."], "structure": {"cell": {"a": 7.861, "c": 5.982}, "sites": [["Na", "6c", 0.1386, 0.8614, 0], ["Na", "6c", 0.4593, 0.5407, 0.3543], ["Hg", "2b", "1/3", "2/3", 0.748], ["O", "2b", "1/3", "2/3", 0.1124], ["O", "6c", 0.178, 0.822, 0.6047]], "relaxed_in": "r²SCAN", "starting_structure": "a guess, made by putting other elements into a known structure and scaling its cell"}, "values": {"mean_charges_e": {"Na": 0.84, "Hg": 0.6, "O": -1.41}, "mean_basin_volumes_Å3": {"Na": 9.2, "Hg": 20.7, "O": 21.1}}, "ground_state": {"method": "r²SCAN", "program": "our DFT code", "energy_above_hull_meV_per_atom": 102, "magnetic_order": "none"}, "run_times": {"this_property": ["Our DFT code, r²SCAN single point with Bader charges (22 atoms, 175 k-points): 44 s on 4 vCPUs (Intel Xeon)."]}}